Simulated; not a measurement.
{"formula": "Ra2CaReO6", "space_group": "Fm-3m", "property": "plasma frequency and Fermi velocity", "method": {"name": "r²SCAN", "program": "The DFT code and BoltzTraP2 26.3.1", "known_error": "In our tests on 28 metals, its plasma frequencies missed the measured ones by 13% in the median and were mostly too high, most of all in the magnets Fe and FeSn, at 1.7 and 2.6 times the measured."}, "notes": ["BoltzTraP2 interpolated the bands from 328 irreducible k-points. The sums over the Fermi surface are at 300 K, without spin–orbit coupling. The plasma frequency is Drude's, unscreened. All electrons are taken to have one mean free path λ, which isn't calculated. Correlations that make electrons heavier are left out.", "These are the figures of the magnetic order that is given, and can change much with that order.", "The remaining notes are on the crystal's structure and ground state.", "Nearly all the compounds of Ra from which the hull is built are copies of like elements' compounds, so a missing competing phase is likelier than usual.", "Without a U, r²SCAN can turn an insulating oxide or halide with moments into a metal.", "The magnetic orders were compared without spin–orbit coupling, which is strong on Re, and can change which is lowest.", "r²SCAN can give a metal moments that are too large, or that the real one lacks, and can choose the wrong order."], "caution": "The crystal's structure or ground state is in some doubt; see the notes after the results.", "values": {"plasma_frequency_eV": 1.29, "rms_fermi_velocity_1e5_m_per_s": 1.69, "resistivity_times_mean_free_path_1e-16_ohm_m2": 57.6, "spin_polarisation_of_current_percent": 100}, "structure": {"cell": {"a": 8.472}, "sites": [["Ra", "8c", 0.25, 0.25, 0.25], ["Ca", "4a", 0, 0, 0], ["Re", "4b", 0.5, 0.5, 0.5], ["O", "24e", 0.2728, 0, 0]], "relaxed_in": "r²SCAN", "starting_structure": "a guess, made by putting other elements into another crystal's structure, with its cell estimated from like compounds, by learned potentials and a fit to DFT's volumes"}, "ground_state": {"method": "r²SCAN", "program": "dft", "energy_above_hull_meV_per_atom": 0, "magnetic_order": "ferromagnetic"}, "notes_on_the_results": {"notes": ["The mean plasma frequency is 1.29 eV for the majority spin and 0.03 eV for the minority spin, which add in squares. In these sums the two spins have 0.34 and 0.00 states per eV and atom. With one relaxation time, the current's spin polarisation is 100%, in favour of the majority spin.", "The remaining notes are on the crystal's structure and ground state.", "The Re ions lie on a symmetry axis and, by a rough count from the net moment, may have their d level partly filled. Uniform strains that split it led to no clearly lower state, but no run started from a Jahn–Teller distortion that alternates from ion to ion. So r²SCAN could have missed a gap that needs such a distortion, or an order of the orbitals or charges."]}, "run_times": {"this_property": ["r²SCAN single point with band energies, 7 runs (10 atoms, 864 k-points, spin-polarised): from 16 s (bands at 29 k-points) to 50 s (bands at 328 k-points) on 16 vCPUs, summing to 3.9 min.", "BoltzTraP2, band interpolation and Boltzmann transport, 4 runs (10 atoms, 4 bands): from 4 s (29 irreducible k-points) to 8 s (328 irreducible k-points) on 4 vCPUs (AMD EPYC), summing to 22 s.", "Together these used 63 vCPU-minutes."]}}